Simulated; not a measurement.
{"series": "Adsorption of the radicals CH3, NH2, OH and F on GaN(10-10), with one F on each top Ga and one H on each top N", "what_changes": "the element", "about": "These values are gathered from the members' own records, and the series may have further members that aren't given here. A pair of members is compared in the methods that have both. The methods disagree on it if two put it in opposite orders, each by more than any stated margin, and it's otherwise too close to tell if one is within that margin. Signs are counted likewise. A percentage is null where the mean size is within the margin. Agreement between methods doesn't show that they're right.", "quantities": [{"quantity": "adsorption energy, in eV", "methods_and_checks": ["Plane-wave PAW DFT, with one adsorbate in a periodic slab's cell. A learned potential proposed the poses, r²SCAN+rVV10 relaxed the best, and the other functionals took its lowest structure, which they relaxed again on metals and left as it was elsewhere, so another form may be lower in them. Each value is for the lowest structure found in which the adsorbate stays whole, counted from the clean slab and the free adsorbate, and is negative for binding. A member that reacted in every start, or in effect in its lowest structure, is missing. Reactions weren't searched for and no barrier was calculated, so a member with no remark on a lower product may be only metastable too. Members can also differ in their cell, as each one's coverage shows, and unlike surfaces in their slab's thickness and in how fully they're ended."], "members": [{"member": "NH2", "note": "1.0 per nm²; hydrogen-bonded; its class is unchecked against measurements", "r²SCAN+rVV10": -0.62, "rev-vdW-DF2": -0.55, "RPBE-D3": -0.53, "HSE06-D3": -0.59, "ωB97M-V": -0.62}, {"member": "OH", "note": "1.0 per nm²; O bonded to the surface's Ga at 1.80 Å, hydrogen-bonded, with 1 Ga–N bond of the slab opened; its class is unchecked against measurements", "r²SCAN+rVV10": -0.8, "rev-vdW-DF2": -0.81, "RPBE-D3": -0.46, "HSE06-D3": -0.41, "ωB97M-V": -0.49}, {"member": "F", "note": "1.0 per nm²; F bonded to the surface's Ga at 1.79 Å, hydrogen-bonded; on a denser k-mesh than usual; this state may have a partly filled band, so its energy may depend more than usual on the coverage; its class is unchecked against measurements; its own record has a doubt", "r²SCAN+rVV10": -1.58, "rev-vdW-DF2": -1.86, "RPBE-D3": -1.44}], "agreement": {"margin": 0.05, "all methods": {"on_each_member's_sign": {"agree": 3, "disagree": 0}, "on_each_pair's_order": {"agree": 2, "disagree": 1}}, "rev-vdW-DF2 against r²SCAN+rVV10": {"on_each_member's_sign": {"agree": 3, "disagree": 0}, "on_each_pair's_order": {"agree": 3, "disagree": 0}, "mean_difference": -0.0733, "mean_absolute_difference_as_percent_of_the_mean_size": 12.0, "mean_absolute_difference_in_changes_between_members_as_percent_of_their_mean_size": 36.5}, "RPBE-D3 against r²SCAN+rVV10": {"on_each_member's_sign": {"agree": 3, "disagree": 0}, "on_each_pair's_order": {"agree": 2, "disagree": 1}, "mean_difference": 0.19, "mean_absolute_difference_as_percent_of_the_mean_size": 19.0, "mean_absolute_difference_in_changes_between_members_as_percent_of_their_mean_size": 26.0}, "HSE06-D3 against r²SCAN+rVV10": {"on_each_member's_sign": {"agree": 2, "disagree": 0}, "on_each_pair's_order": {"agree": 0, "disagree": 1}, "mean_difference": 0.21, "mean_absolute_difference_as_percent_of_the_mean_size": 29.6, "mean_absolute_difference_in_changes_between_members_as_percent_of_their_mean_size": 200.0}, "ωB97M-V against r²SCAN+rVV10": {"on_each_member's_sign": {"agree": 2, "disagree": 0}, "on_each_pair's_order": {"agree": 0, "disagree": 1}, "mean_difference": 0.155, "mean_absolute_difference_as_percent_of_the_mean_size": 21.8, "mean_absolute_difference_in_changes_between_members_as_percent_of_their_mean_size": 172.2}}}]}